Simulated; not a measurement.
{"series": "The antiphase boundary on (1 1 0) in zinc-blende GaSb, by free carriers", "what_changes": "the free carriers", "about": "These values are gathered from the members' own records, and the series may have further members that aren't given here. A pair of members is compared in the methods that have both. The methods disagree on it if two put it in opposite orders, each by more than any stated margin, and it's otherwise too close to tell if one is within that margin. Signs are counted likewise. A percentage is null where the mean size is within the margin. Agreement between methods doesn't show that they're right.", "quantities": [{"quantity": "the fault's energy, in mJ/m²", "methods_and_checks": [{"for": ["10×10²⁰ free electrons per cm³", "2×10²⁰ free electrons per cm³", "2×10²⁰ free holes per cm³", "10×10²⁰ free holes per cm³"], "about": "r²SCAN relaxed a member in the DFT code, with plane waves and PAW, and any other functional is a single point on that structure, scaled to its own volume but for HSE06 and TASK. The carriers have a uniform background of opposite charge in place of dopants, in the neutral crystal's lattice. The smearing weakens their binding, and a deep level can draw only on the carriers of this short cell. Boundaries of this sort haven't been checked against measurements. The effect of strain or of carriers hasn't been checked against measurements."}, {"for": ["none"], "about": "r²SCAN relaxed a member in the DFT code, with plane waves and PAW, and any other functional is a single point on that structure, scaled to its own volume but for HSE06 and TASK. Boundaries of this sort haven't been checked against measurements."}], "members": [{"member": "10×10²⁰ free electrons per cm³", "note": "In HSE06 the DFT code warned of excitonic_instability. That is a numerical caution on a cell with little or no gap, and not a finding.", "r2SCAN": 183.0, "HSE06": 198.0, "PBEsol": 160.0, "LDA": 163.0}, {"member": "2×10²⁰ free electrons per cm³", "note": "In HSE06 the DFT code warned of excitonic_instability. That is a numerical caution on a cell with little or no gap, and not a finding.", "r2SCAN": 195.0, "HSE06": 209.0, "PBEsol": 170.0, "LDA": 175.0}, {"member": "none", "r2SCAN": 197.0, "HSE06": 213.0, "PBEsol": 172.0, "LDA": 177.0}, {"member": "2×10²⁰ free holes per cm³", "note": "In HSE06 the DFT code warned of excitonic_instability. That is a numerical caution on a cell with little or no gap, and not a finding.", "r2SCAN": 189.0, "HSE06": 202.0, "PBEsol": 165.0, "LDA": 170.0}, {"member": "10×10²⁰ free holes per cm³", "note": "In HSE06 the DFT code warned of excitonic_instability. That is a numerical caution on a cell with little or no gap, and not a finding.", "r2SCAN": 171.0, "HSE06": 181.0, "PBEsol": 149.0, "LDA": 155.0}], "agreement": {"margin": 2.0, "all methods": {"on_each_member's_sign": {"agree": 5, "disagree": 0}, "on_each_pair's_order": {"agree": 9, "disagree": 0, "too_close_to_tell": 1}}, "HSE06 against r2SCAN": {"on_each_member's_sign": {"agree": 5, "disagree": 0}, "on_each_pair's_order": {"agree": 9, "disagree": 0, "too_close_to_tell": 1}, "mean_difference": 13.6, "mean_absolute_difference_as_percent_of_the_mean_size": 7.3, "mean_absolute_difference_in_changes_between_members_as_percent_of_their_mean_size": 21.9}, "PBEsol against r2SCAN": {"on_each_member's_sign": {"agree": 5, "disagree": 0}, "on_each_pair's_order": {"agree": 9, "disagree": 0, "too_close_to_tell": 1}, "mean_difference": -23.8, "mean_absolute_difference_as_percent_of_the_mean_size": 12.7, "mean_absolute_difference_in_changes_between_members_as_percent_of_their_mean_size": 12.5}, "LDA against r2SCAN": {"on_each_member's_sign": {"agree": 5, "disagree": 0}, "on_each_pair's_order": {"agree": 9, "disagree": 0, "too_close_to_tell": 1}, "mean_difference": -19.0, "mean_absolute_difference_as_percent_of_the_mean_size": 10.2, "mean_absolute_difference_in_changes_between_members_as_percent_of_their_mean_size": 14.1}}}]}